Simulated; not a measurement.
{"material": "R-3m Bi₂Te₃(0001) on Pnma Sb₂Se₃(101)", "family": "junctions of semiconductors and insulators", "design": {"substrate": "Sb2Se3", "film": "Bi2Te3", "fit": 1}, "method": "One abrupt interface between two stoichiometric slabs in vacuum, at 0 K, with the film strained to the substrate. Indices are on the axes of each space group's standard setting. Each crystal was relaxed beforehand in r²SCAN+rVV10 in VASP. The learned potential PET-MAD ranked its faces and endings, and with D3 chose the arrangement, and but for magnetic metals and some other magnets set the film's thinning and inner displacements and each slab's far face, which DFT holds as they are. r²SCAN+rVV10 in our DFT code (PAW, 480 eV, dipole correction) relaxed up to 6 Å on each side of the interface, and the same atoms of each slab alone, for up to three pairs of endings. The values are those of the pair with the highest work of separation less the cost of its two cuts, which is the potential's. Band edges are those of the unstrained bulk crystals in HSE06, plus any spin–orbit shift, lined up by the atoms' potentials in each slab's middle, and followed to the interface along any field there. The spin–orbit shifts of Bi₂Te₃ are HSE06's own, on that build. They're how far the whole zone's edges move, against the mean potential, when the coupling is turned on. The spin–orbit shifts of Sb₂Se₃ are from r²SCAN in VASP.", "check_against_measurements": {"summary": "The valence offsets were compared with published measurements on 103 pairs, whatever face was measured, and the conduction offsets on 40, many of them derived from measured gaps. They were 0.91 and 0.93 eV off (root mean square). Half of the valence offsets were within 0.38 eV, but 19 missed by over 1 eV, and the worst by 3.9 eV. Sorted afterwards, those with a face that is said to be made neutral by a partly filled plane, or with a warning of a field, did no better than predicting no change, and those with a gap of over 6 eV were about 1.2 eV off. The work and the dipole are unchecked. About a fifth of the library was added after this comparison: most of its magnets, ordered alloys and semimetals, every crystal of over 24 atoms, and those with Pr, Nd or a noble gas.", "properties": {"valence offset": {"bar": "missed, with a mean error in a change of 0.92 eV, against a bar of 0.35 and 1.76 for predicting no change", "least_change_taken_as_resolved": "0.95 eV"}, "conduction offset": {"bar": "missed, with a mean error in a change of 0.70 eV, against a bar of 0.35 and 1.42 for predicting no change", "least_change_taken_as_resolved": "0.95 eV"}}}, "known_limit": "Our DFT code often warns that a k-mesh, which is shifted off Γ, lacks the crystal's symmetry. For 107 bulk crystals with that warning, the HSE06 gaps were within 0.1 eV of VASP's. Its effect on the slabs is untested.", "warnings": ["Nothing tests how far the two crystals would react in time, or whether this interface could be grown. Other faces, endings or oxygen contents can give very different values."], "caution": "Some of these results are doubtful; see the notes after them.", "substrate": {"formula": "Sb2Se3", "space_group": "Pnma", "lattice_lengths_A": [11.993, 3.991, 11.636], "face": "(101)", "cells_in_the_ending": 1, "outer_planes_before_relaxing": "Se, Se at 1.4 Å, Sb at 1.8 Å, SbSe at 2.2 Å", "on_the_relaxed_bare_face": "each element's outermost atom lies at a depth of 0.0 Å for Se and 1.7 Å for Sb", "hse06_gap_eV": 1.34, "r2scan_rvv10_gap_without_spin_orbit_coupling_eV": 1.12, "spin_orbit_coupling_included": true, "bare_ionisation_energy_eV": 5.89, "bare_electron_affinity_eV": 4.55}, "film": {"formula": "Bi2Te3", "space_group": "R-3m", "lattice_lengths_A": [4.393, 4.393, 31.582], "face": "(0001)", "cells_in_the_ending": 1, "outer_planes_before_relaxing": "Te, Bi at 1.7 Å", "on_the_relaxed_bare_face": "each element's outermost atom lies at a depth of 0.0 Å for Te and 1.7 Å for Bi", "note": "The lattice lengths are the unstrained crystal's, and the bare levels the strained film's.", "hse06_gap_eV": 0.08, "r2scan_rvv10_gap_without_spin_orbit_coupling_eV": 0.72, "spin_orbit_coupling_included": true, "bare_ionisation_energy_eV": 5.32, "bare_electron_affinity_eV": 5.24}, "fit": "8 cells of Bi₂Te₃(0001) on 2 of Sb₂Se₃(101), with [10-10] along [010], in 133.4 Å² and 240 atoms; the film is strained by +4.9% and −4.9% in the plane and +0.3% along its normal", "values": {"valence_offset_eV": 0.63, "conduction_offset_eV": -0.63, "work_of_separation_J_per_m2": 0.19, "shortest_distance_across_A": 3.4, "interface_dipole_eV": 0.05, "alignment": "straddling (type I), with the lower conduction edge in Bi₂Te₃ and the higher valence edge in Bi₂Te₃"}, "standard_errors": {}, "definitions": {"valence_offset_eV": "The film's valence edge less the substrate's.", "conduction_offset_eV": "The film's conduction edge less the substrate's.", "work_of_separation_J_per_m2": "The energy to part the interface into two relaxed slabs, with the film still strained.", "shortest_distance_across_A": "The shortest distance between an atom of the substrate and one of the film.", "interface_dipole_eV": "How far joining raises the film's levels against the substrate's, from where a common vacuum level puts them."}, "search": ["the learned potential PET-MAD, with D3's dispersion, relaxed 32 placings, and has a work of separation of 0.19 J/m² for this one", "Sb₂Se₃ ends, before relaxing and in one cell of its face, in Se, Se at 1.4 Å, Sb at 1.8 Å, SbSe at 2.2 Å", "Bi₂Te₃ ends, before relaxing and in one cell of its face, in Te, Bi at 1.7 Å"], "other_endings": [], "bonding": "shortest distance across 3.40 Å (Te–Se, the film's atom first); contacts within 1.17 times their covalent radii and 0.7 Å of both atoms' shortest: none", "structure": {"cell_A": [[7.983, 0.0, 0.0], [0.0, 16.71, 0.0], [0.0, 0.0, 71.68]], "symbols": "Se Se Sb Se Sb Sb Se Sb Se Se Se Se Sb Se Sb Sb Se Sb Se Se Se Se Sb Se Sb Sb Se Sb Se Se Se Se Sb Se Sb Sb Se Sb Se Se Se Se Sb Se Sb Sb Se Sb Se Se Se Se Sb Se Sb Sb Se Sb Se Se Se Se Sb Se Sb Sb Se Sb Se Se Se Se Sb Se Sb Sb Se Sb Se Se Se Se Sb Se Sb Sb Se Sb Se Se Se Se Sb Se Sb Sb Se Sb Se Se Se Se Sb Se Sb Sb Se Sb Se Se Se Se Sb Se Sb Sb Se Sb Se Se Te Bi Te Bi Te Te Bi Te Bi Te Te Bi Te Bi Te Te Bi Te Bi Te Te Bi Te Bi Te Te Bi Te Bi Te Te Bi Te Bi Te Te Bi Te Bi Te Te Bi Te Bi Te Te Bi Te Bi Te Te Bi Te Bi Te Te Bi Te Bi Te Te Bi Te Bi Te Te Bi Te Bi Te Te Bi Te Bi Te Te Bi Te Bi Te Te Bi Te Bi Te Te Bi Te Bi Te Te Bi Te Bi Te Te Bi Te Bi Te Te Bi Te Bi Te Te Bi Te Bi Te Te Bi Te Bi Te Te Bi Te Bi Te", "substrate_atoms": 120, "positions_from_the_learned_potential_A": [[3.0, 14.91, 7.44], [1.0, 11.79, 8.7], [1.0, 14.41, 9.1], [0.99, 8.28, 9.13], [2.98, 6.59, 9.59], [2.99, 11.04, 10.52], [1.0, 4.12, 10.56], [2.99, 2.0, 11.17], [3.0, 13.41, 11.53], [1.0, 0.18, 11.9], [2.99, 6.96, 12.19], [1.0, 10.4, 12.71], [0.99, 5.1, 12.94], [2.99, 2.97, 13.57], [1.0, 12.84, 13.58], [1.0, 0.63, 14.55], [2.99, 15.55, 14.71], [2.99, 9.5, 15.05], [2.99, 12.14, 15.43], [2.99, 6.31, 15.62], [1.0, 9.39, 16.84], [1.0, 3.56, 17.04], [1.0, 6.2, 17.41], [1.0, 0.15, 17.75], [2.99, 15.07, 17.91], [2.99, 2.85, 18.88], [1.0, 12.73, 18.89], [2.99, 10.6, 19.51], [2.99, 5.29, 19.79], [1.0, 8.78, 20.27], [2.99, 15.53, 20.55], [1.0, 2.3, 21.03], [1.0, 13.71, 21.3], [2.99, 11.58, 21.92], [1.0, 4.74, 21.94], [1.0, 9.23, 22.9], [2.99, 7.45, 23.06], [2.99, 1.4, 23.4], [2.99, 4.04, 23.78], [2.99, 14.92, 23.97], [1.0, 1.29, 25.19], [1.0, 12.16, 25.39], [1.0, 14.81, 25.76], [1.0, 8.76, 26.1], [2.99, 6.97, 26.26], [2.99, 11.46, 27.23], [1.0, 4.54, 27.32], [3.0, 2.44, 27.96], [2.99, 13.89, 28.16], [1.01, 0.58, 28.72], [3.0, 7.35, 28.94], [1.0, 10.88, 29.26], [1.0, 5.53, 29.7], [3.01, 3.43, 30.35], [0.98, 13.25, 30.31], [1.02, 0.97, 31.32], [3.01, 15.97, 31.79], [2.98, 9.79, 31.44], [2.99, 12.36, 32.11], [0.97, 9.07, 33.04], [6.99, 14.91, 7.44], [4.99, 11.79, 8.7], [4.99, 14.41, 9.1], [4.98, 8.28, 9.13], [6.97, 6.59, 9.59], [6.99, 11.04, 10.52], [4.99, 4.12, 10.56], [6.98, 2.0, 11.17], [6.99, 13.41, 11.53], [4.99, 0.18, 11.9], [6.98, 6.96, 12.19], [4.99, 10.4, 12.71], [4.98, 5.1, 12.94], [6.99, 2.97, 13.57], [4.99, 12.84, 13.58], [4.99, 0.63, 14.55], [6.99, 15.55, 14.71], [6.99, 9.5, 15.05], [6.99, 12.14, 15.43], [6.99, 6.31, 15.62], [4.99, 9.39, 16.84], [4.99, 3.56, 17.04], [4.99, 6.2, 17.41], [4.99, 0.15, 17.75], [6.99, 15.07, 17.91], [6.99, 2.85, 18.88], [4.99, 12.73, 18.89], [6.99, 10.6, 19.51], [6.99, 5.29, 19.79], [4.99, 8.78, 20.27], [6.99, 15.53, 20.55], [4.99, 2.3, 21.03], [4.99, 13.71, 21.3], [6.99, 11.58, 21.92], [4.99, 4.74, 21.94], [4.99, 9.23, 22.9], [6.99, 7.45, 23.06], [6.99, 1.4, 23.4], [6.99, 4.04, 23.78], [6.99, 14.92, 23.97], [4.99, 1.29, 25.19], [4.99, 12.16, 25.39], [4.99, 14.81, 25.76], [4.99, 8.76, 26.1], [6.99, 6.97, 26.26], [6.99, 11.46, 27.23], [5.0, 4.55, 27.32], [6.99, 2.45, 27.96], [6.99, 13.89, 28.18], [4.99, 0.58, 28.73], [6.99, 7.35, 28.94], [4.98, 10.88, 29.26], [4.99, 5.54, 29.7], [7.0, 3.43, 30.34], [4.98, 13.24, 30.32], [5.0, 0.96, 31.32], [7.0, 15.97, 31.73], [6.98, 9.81, 31.44], [6.98, 12.4, 32.1], [4.99, 9.04, 33.01], [3.72, 3.22, 64.24], [5.12, 5.31, 62.54], [6.56, 3.22, 60.48], [4.04, 3.22, 58.45], [5.42, 5.31, 56.73], [6.55, 3.22, 53.69], [7.93, 5.31, 51.97], [5.32, 5.31, 49.93], [6.7, 3.22, 47.88], [0.1, 5.31, 46.17], [5.22, 5.31, 43.12], [6.6, 3.22, 41.41], [4.06, 3.21, 39.37], [5.5, 5.3, 37.29], [6.91, 3.21, 35.57], [3.72, 7.4, 64.24], [5.12, 9.49, 62.54], [6.56, 7.4, 60.48], [4.04, 7.4, 58.45], [5.42, 9.49, 56.73], [6.55, 7.4, 53.69], [7.93, 9.49, 51.97], [5.32, 9.49, 49.93], [6.7, 7.4, 47.88], [0.1, 9.49, 46.17], [5.22, 9.49, 43.12], [6.6, 7.4, 41.41], [4.09, 7.37, 39.39], [5.53, 9.48, 37.38], [6.93, 7.4, 35.64], [7.71, 5.31, 64.24], [1.13, 7.4, 62.54], [2.57, 5.31, 60.48], [0.05, 5.31, 58.45], [1.43, 7.4, 56.73], [2.55, 5.31, 53.69], [3.94, 7.4, 51.97], [1.33, 7.4, 49.93], [2.71, 5.31, 47.88], [4.09, 7.4, 46.17], [1.22, 7.4, 43.12], [2.61, 5.31, 41.41], [0.07, 5.29, 39.38], [1.51, 7.39, 37.35], [2.92, 5.34, 35.58], [3.72, 11.58, 64.24], [5.12, 13.67, 62.54], [6.56, 11.58, 60.48], [4.04, 11.58, 58.45], [5.42, 13.67, 56.73], [6.55, 11.57, 53.69], [7.93, 13.66, 51.97], [5.32, 13.66, 49.93], [6.7, 11.58, 47.88], [0.1, 13.67, 46.17], [5.22, 13.66, 43.12], [6.6, 11.57, 41.41], [4.09, 11.58, 39.4], [5.5, 13.66, 37.32], [6.91, 11.55, 35.66], [7.71, 9.49, 64.24], [1.13, 11.58, 62.54], [2.57, 9.49, 60.48], [0.05, 9.49, 58.45], [1.43, 11.58, 56.73], [2.55, 9.49, 53.69], [3.94, 11.57, 51.97], [1.33, 11.58, 49.93], [2.71, 9.49, 47.88], [4.09, 11.58, 46.17], [1.22, 11.57, 43.12], [2.61, 9.49, 41.41], [0.13, 9.48, 39.41], [1.5, 11.6, 37.35], [2.96, 9.51, 35.74], [3.72, 15.76, 64.24], [5.12, 1.13, 62.54], [6.56, 15.75, 60.48], [4.04, 15.75, 58.45], [5.42, 1.13, 56.73], [6.55, 15.75, 53.69], [7.93, 1.13, 51.97], [5.32, 1.13, 49.93], [6.7, 15.75, 47.88], [0.1, 1.13, 46.17], [5.22, 1.13, 43.12], [6.6, 15.75, 41.41], [4.07, 15.77, 39.37], [5.52, 1.13, 37.29], [6.91, 15.73, 35.61], [7.71, 13.67, 64.24], [1.13, 15.76, 62.54], [2.57, 13.67, 60.48], [0.05, 13.66, 58.45], [1.43, 15.75, 56.73], [2.55, 13.66, 53.69], [3.94, 15.75, 51.97], [1.33, 15.75, 49.93], [2.71, 13.66, 47.88], [4.09, 15.75, 46.17], [1.22, 15.75, 43.12], [2.61, 13.66, 41.41], [0.08, 13.69, 39.39], [1.52, 15.76, 37.3], [2.91, 13.67, 35.62], [7.71, 1.13, 64.24], [1.13, 3.22, 62.54], [2.57, 1.13, 60.48], [0.05, 1.13, 58.45], [1.43, 3.22, 56.73], [2.55, 1.13, 53.69], [3.94, 3.22, 51.97], [1.33, 3.22, 49.93], [2.71, 1.13, 47.88], [4.09, 3.22, 46.17], [1.22, 3.22, 43.12], [2.61, 1.13, 41.41], [0.07, 1.15, 39.37], [1.53, 3.23, 37.27], [2.92, 1.14, 35.57]], "relaxed_positions_A": [[3.0, 14.91, 7.44], [1.0, 11.79, 8.7], [1.0, 14.41, 9.1], [0.99, 8.28, 9.13], [2.98, 6.59, 9.59], [2.99, 11.04, 10.52], [1.0, 4.12, 10.56], [2.99, 2.0, 11.17], [3.0, 13.41, 11.53], [1.0, 0.18, 11.9], [2.99, 6.96, 12.19], [1.0, 10.4, 12.71], [0.99, 5.1, 12.94], [2.99, 2.97, 13.57], [1.0, 12.84, 13.58], [1.0, 0.63, 14.55], [2.99, 15.55, 14.71], [2.99, 9.5, 15.05], [2.99, 12.14, 15.43], [2.99, 6.31, 15.62], [1.0, 9.39, 16.84], [1.0, 3.56, 17.04], [1.0, 6.2, 17.41], [1.0, 0.15, 17.75], [2.99, 15.07, 17.91], [2.99, 2.85, 18.88], [1.0, 12.73, 18.89], [2.99, 10.6, 19.51], [2.99, 5.29, 19.79], [1.0, 8.78, 20.27], [2.99, 15.53, 20.55], [1.0, 2.3, 21.03], [1.0, 13.71, 21.3], [2.99, 11.58, 21.92], [1.0, 4.74, 21.94], [1.0, 9.23, 22.9], [2.99, 7.45, 23.06], [2.99, 1.4, 23.4], [2.99, 4.04, 23.78], [2.99, 14.92, 23.97], [1.0, 1.29, 25.19], [1.0, 12.16, 25.39], [1.0, 14.81, 25.76], [1.0, 8.76, 26.1], [2.99, 6.97, 26.26], [2.99, 11.46, 27.23], [1.0, 4.53, 27.33], [3.0, 2.43, 27.96], [2.99, 13.89, 28.16], [1.01, 0.58, 28.76], [3.0, 7.36, 28.92], [1.0, 10.87, 29.23], [1.0, 5.54, 29.71], [3.0, 3.44, 30.34], [0.99, 13.21, 30.33], [1.02, 0.95, 31.35], [3.01, 15.94, 31.76], [2.97, 9.75, 31.46], [2.99, 12.32, 32.12], [0.96, 9.03, 33.04], [6.99, 14.91, 7.44], [4.99, 11.79, 8.7], [4.99, 14.41, 9.1], [4.98, 8.28, 9.13], [6.97, 6.59, 9.59], [6.99, 11.04, 10.52], [4.99, 4.12, 10.56], [6.98, 2.0, 11.17], [6.99, 13.41, 11.53], [4.99, 0.18, 11.9], [6.98, 6.96, 12.19], [4.99, 10.4, 12.71], [4.98, 5.1, 12.94], [6.99, 2.97, 13.57], [4.99, 12.84, 13.58], [4.99, 0.63, 14.55], [6.99, 15.55, 14.71], [6.99, 9.5, 15.05], [6.99, 12.14, 15.43], [6.99, 6.31, 15.62], [4.99, 9.39, 16.84], [4.99, 3.56, 17.04], [4.99, 6.2, 17.41], [4.99, 0.15, 17.75], [6.99, 15.07, 17.91], [6.99, 2.85, 18.88], [4.99, 12.73, 18.89], [6.99, 10.6, 19.51], [6.99, 5.29, 19.79], [4.99, 8.78, 20.27], [6.99, 15.53, 20.55], [4.99, 2.3, 21.03], [4.99, 13.71, 21.3], [6.99, 11.58, 21.92], [4.99, 4.74, 21.94], [4.99, 9.23, 22.9], [6.99, 7.45, 23.06], [6.99, 1.4, 23.4], [6.99, 4.04, 23.78], [6.99, 14.92, 23.97], [4.99, 1.29, 25.19], [4.99, 12.16, 25.39], [4.99, 14.81, 25.76], [4.99, 8.76, 26.1], [6.99, 6.97, 26.26], [6.99, 11.46, 27.23], [5.0, 4.53, 27.33], [6.99, 2.45, 27.96], [6.98, 13.88, 28.17], [4.99, 0.58, 28.76], [6.99, 7.36, 28.92], [4.98, 10.87, 29.24], [5.0, 5.55, 29.71], [6.99, 3.44, 30.34], [4.98, 13.21, 30.34], [5.0, 0.94, 31.35], [7.0, 15.95, 31.7], [6.97, 9.75, 31.44], [6.98, 12.35, 32.1], [4.99, 9.0, 33.01], [3.73, 3.22, 64.26], [5.13, 5.31, 62.56], [6.57, 3.22, 60.5], [4.05, 3.22, 58.47], [5.43, 5.31, 56.76], [6.56, 3.22, 53.71], [7.94, 5.31, 51.99], [5.33, 5.31, 49.95], [6.71, 3.22, 47.91], [0.11, 5.31, 46.19], [5.23, 5.31, 43.15], [6.61, 3.22, 41.43], [4.06, 3.21, 39.36], [5.51, 5.3, 37.31], [6.91, 3.21, 35.57], [3.73, 7.4, 64.26], [5.13, 9.49, 62.56], [6.57, 7.4, 60.5], [4.05, 7.4, 58.47], [5.43, 9.49, 56.76], [6.56, 7.4, 53.71], [7.94, 9.49, 51.99], [5.33, 9.49, 49.95], [6.71, 7.4, 47.91], [0.11, 9.49, 46.19], [5.23, 9.49, 43.15], [6.61, 7.4, 41.43], [4.1, 7.37, 39.39], [5.53, 9.48, 37.4], [6.94, 7.4, 35.65], [7.72, 5.31, 64.26], [1.14, 7.4, 62.56], [2.58, 5.31, 60.5], [0.06, 5.31, 58.47], [1.44, 7.4, 56.76], [2.57, 5.31, 53.71], [3.95, 7.4, 51.99], [1.34, 7.4, 49.95], [2.72, 5.31, 47.91], [4.1, 7.4, 46.19], [1.24, 7.4, 43.15], [2.62, 5.31, 41.43], [0.08, 5.29, 39.38], [1.52, 7.39, 37.37], [2.92, 5.34, 35.59], [3.73, 11.58, 64.26], [5.13, 13.67, 62.56], [6.57, 11.58, 60.5], [4.05, 11.57, 58.47], [5.43, 13.67, 56.76], [6.56, 11.57, 53.71], [7.94, 13.66, 51.99], [5.33, 13.66, 49.95], [6.71, 11.57, 47.91], [0.11, 13.67, 46.19], [5.23, 13.66, 43.15], [6.61, 11.57, 41.43], [4.1, 11.58, 39.4], [5.5, 13.66, 37.34], [6.92, 11.54, 35.67], [7.72, 9.49, 64.26], [1.14, 11.58, 62.56], [2.58, 9.49, 60.5], [0.06, 9.49, 58.47], [1.44, 11.58, 56.76], [2.57, 9.49, 53.71], [3.95, 11.57, 51.99], [1.34, 11.57, 49.95], [2.72, 9.49, 47.91], [4.1, 11.58, 46.19], [1.24, 11.57, 43.15], [2.62, 9.49, 41.43], [0.13, 9.48, 39.41], [1.5, 11.6, 37.38], [2.96, 9.51, 35.75], [3.73, 15.76, 64.26], [5.13, 1.13, 62.56], [6.57, 15.75, 60.5], [4.05, 15.75, 58.47], [5.43, 1.13, 56.76], [6.56, 15.75, 53.71], [7.94, 1.13, 51.99], [5.33, 1.13, 49.95], [6.71, 15.75, 47.91], [0.11, 1.13, 46.19], [5.23, 1.13, 43.15], [6.61, 15.75, 41.43], [4.08, 15.76, 39.36], [5.53, 1.13, 37.31], [6.91, 15.73, 35.62], [7.72, 13.67, 64.26], [1.14, 15.75, 62.56], [2.58, 13.67, 60.5], [0.06, 13.66, 58.47], [1.44, 15.75, 56.76], [2.57, 13.66, 53.71], [3.95, 15.75, 51.99], [1.34, 15.75, 49.95], [2.72, 13.66, 47.91], [4.1, 15.75, 46.19], [1.24, 15.75, 43.15], [2.62, 13.66, 41.43], [0.09, 13.69, 39.38], [1.52, 15.76, 37.32], [2.91, 13.67, 35.64], [7.72, 1.13, 64.26], [1.14, 3.22, 62.56], [2.58, 1.13, 60.5], [0.06, 1.13, 58.47], [1.44, 3.22, 56.76], [2.57, 1.13, 53.71], [3.95, 3.22, 51.99], [1.34, 3.22, 49.95], [2.72, 1.13, 47.91], [4.1, 3.22, 46.19], [1.24, 3.22, 43.15], [2.62, 1.13, 41.43], [0.07, 1.15, 39.36], [1.54, 3.23, 37.29], [2.92, 1.14, 35.58]], "largest_force_eV_per_A": 0.032}, "notes_on_the_results": {"warnings": ["Spin–orbit coupling may close or invert Bi₂Te₃'s gap, so its edges may be out by a few tenths of an eV.", "The comparison with measurements had no search of the whole zone, and took every spin–orbit shift from r²SCAN, so it doesn't test how the edges of Bi₂Te₃ are found here."]}, "run_times": ["structure search with the learned potential PET-MAD and D3 (240 atoms): 350 s on 16 vCPUs (AMD EPYC).", "r²SCAN+rVV10 potentials and edges of a bulk crystal in our DFT code, 2 runs (5 to 20 atoms): 7 to 27 s each on 16 vCPUs (AMD EPYC).", "HSE06 band edges of a bulk crystal in our DFT code, 2 runs (5 to 20 atoms): 10 to 43 s each on 16 vCPUs (AMD EPYC).", "r²SCAN+rVV10 relaxation of a slab in our DFT code (240 atoms): 495 s on 60 vCPUs (AMD EPYC).", "r²SCAN+rVV10 single point of a slab in our DFT code (240 atoms): 500 s on 60 vCPUs (AMD EPYC).", "r²SCAN+rVV10 relaxation of a slab in our DFT code, 2 runs (120 atoms): 523 to 545 s each on 16 vCPUs (Intel Xeon).", "r²SCAN+rVV10 single point of a slab in our DFT code, 2 runs (120 atoms): 185 to 548 s each on 16 vCPUs (AMD EPYC, Intel Xeon).", "r²SCAN+rVV10 relaxation of a slab in our DFT code, with no result as it stopped with an error, 2 runs: 1,001 to 1,238 s each on 16 vCPUs (Intel Xeon).", "HSE06 band edges of Sb₂Se₃, at listed points and over the zone, in our DFT code (20 atoms): 54 s on 16 vCPUs (Intel Xeon).", "HSE06 band edges of Bi₂Te₃, at listed points and over the zone, in our DFT code (5 atoms): 14 s on 16 vCPUs (AMD EPYC).", "HSE06 band edges of Bi₂Te₃ over the zone, without and with spin–orbit coupling, each started from r²SCAN, in our DFT code (5 atoms): 174 s on 16 vCPUs (Intel Xeon)."]}